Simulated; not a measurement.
{"formula": "Ta3PdCu", "space_group": "I4mm", "property": "Bader charges", "method": {"name": "r²SCAN, with Bader's analysis of the density", "program": "our DFT code", "known_error": "In our tests on over 100 crystals, our DFT code's and VASP's mean charges of an element differed by 0.01 e in the median, and by about 0.3 e at most, in perchlorates, where our DFT code's match a calculation with all the electrons."}, "notes": ["Sites are numbered by element in the order of the structure's list, and are given only where an element's atoms differ by 0.05 e or more.", "A Bader charge is not an oxidation state: in a salt it's usually smaller, and in an alloy it also counts how the atoms share the space.", "Our own script averages the atoms' charges, and gives any maximum of the density on a bond between two like atoms of a non-metal or metalloid to those atoms.", "Electrons between the atoms, as in an electride, count as an atom's unless the density has a maximum there.", "The values leave out spin–orbit coupling."], "structure": {"cell": {"a": 3.279, "c": 14.979}, "sites": [["Ta", "2a", 0, 0, 0], ["Ta", "2a", 0, 0, 0.2163], ["Ta", "2a", 0, 0, 0.6062], ["Pd", "2a", 0, 0, 0.816], ["Cu", "2a", 0, 0, 0.4069]], "relaxed_in": "r²SCAN", "starting_structure": "a guess, made by putting other elements into another crystal's structure, and relaxing or resizing it with learned potentials"}, "values": {"mean_charges_e": {"Ta": 0.44, "Pd": -0.91, "Cu": -0.41}, "charges_of_unlike_sites_e": {"Ta1": 0.56, "Ta2": 0.68, "Ta3": 0.07}, "mean_basin_volumes_Å3": {"Ta": 16.4, "Pd": 17.9, "Cu": 13.5}}, "ground_state": {"method": "r²SCAN", "program": "our DFT code", "energy_above_hull_meV_per_atom": 0, "magnetic_order": "none"}, "run_times": {"this_property": ["Our DFT code, r²SCAN single point with Bader charges (5 atoms, 1,125 k-points): 31 s on 4 vCPUs (AMD EPYC)."]}}